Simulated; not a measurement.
{"formula": "LaMnOSe2", "space_group": "C2/m", "property": "orbital make-up of the electronic states", "method": {"name": "r²SCAN, with Löwdin's projections of the states", "program": "our DFT code", "known_error": "In our tests on 61 crystals, our DFT code and VASP agreed within 0.05 eV on a centre and 1 point on a share nine times in ten, but another choice of orbitals often changes a share by 10 to 60% of itself, and typically moves a centre by 0.1 eV, or by 0.3 for an early metal's d and 0.7 for a metal's p."}, "notes": ["Our DFT code projects the states on free atoms' orbitals, made orthogonal by Löwdin's method, and our own script averages over energy, so counts and shares are approximate.", "A shell's centre is the mean energy of the middle 80% of its filled states, over all its element's atoms, and its marks are the means around their 10% and 90% points. Its count includes its share of the bonds, so a formally empty shell has one too.", "What a shell has below the lowest energy that is counted, as in the 2s bands of N, O and F, is left out, so its count can be short.", "Energies are from the Fermi level, and states are counted down to −12 eV. A shell may have gaps between its marks, so its centre is a mean and needn't be a level. Weight in a distant band can pull a mark far out, and the centre too.", "Densities of states are of both spins, and are converged to about 5%, except beside narrow peaks and in dips. Those at the Fermi level are averaged over about 0.1 eV, so beside a steep edge they take in its tail.", "The rest of the states lies in shells that aren't named, such as most elements' outer s, or in no orbital, as between the atoms. Most metals' empty p shells aren't projected on, so their neighbours' counts and shares take in part of that weight.", "The d shell of La is wide enough to take in part of the neighbours' states, so its weight in the filled states and at the Fermi level can be too high.", "The f shell of La is empty in the free atom, so its count is mixed in from other states, and its weight in the filled states and at the Fermi level depends much on the projection.", "These states are calculated without spin–orbit coupling, which would split Se 4p.", "The remaining notes are on the crystal's structure and ground state.", "Without a U, r²SCAN can turn an insulating sulfide or selenide with moments into a metal, as r²SCAN did GaV₄S₈ in our tests, though most such metals had no gap in HSE06 either.", "r²SCAN can give a metal moments that are too large, or that the real one lacks, and can choose the wrong order."], "values": {"filled_shells": {"La 5d": {"electrons_per_atom": 1.3, "centre_eV": -3.85, "lower_mark_eV": -5.6, "upper_mark_eV": -1.7}, "La 4f": {"electrons_per_atom": 0.2, "centre_eV": -2.98, "lower_mark_eV": -5.1, "upper_mark_eV": -1.1}, "Mn 3d": {"electrons_per_atom": 5.2, "centre_eV": -3.63, "lower_mark_eV": -5.2, "upper_mark_eV": -1.8}, "O 2p": {"electrons_per_atom": 4.8, "centre_eV": -4.39, "lower_mark_eV": -5.8, "upper_mark_eV": -2.5}, "Se 4p": {"electrons_per_atom": 4.6, "centre_eV": -2.99, "lower_mark_eV": -5.1, "upper_mark_eV": -1.2}}, "states_at_the_fermi_level_per_eV_per_atom": 0.26, "mean_states_per_eV_per_atom_in_ranges_from_the_fermi_level": {"−1.5 to 0 eV": 0.27, "−0.3 to 0 eV": 0.21, "0 to 0.3 eV": 0.26, "0 to 1.5 eV": 0.22}, "shares_at_the_fermi_level_percent": {"Se 4p": 43, "Mn 3d": 33, "O 2p": 11, "La 5d": 4, "La 4f": 2, "the rest": 6}, "states_at_the_fermi_level_per_eV_per_atom_of_its_element": {"La 5d": 0.059, "La 4f": 0.029, "Mn 3d": 0.44, "O 2p": 0.15, "Se 4p": 0.28}}, "structure": {"cell": {"a": 11.499, "b": 3.968, "c": 8.569, "beta": 90.97}, "sites": [["La", "4i", 0.2288, 0, 0.6925], ["Mn", "2a", 0, 0, 0], ["Mn", "2d", 0, 0.5, 0.5], ["O", "4i", 0.3361, 0, 0.4429], ["Se", "4i", 0.0467, 0, 0.2975], ["Se", "4i", 0.3571, 0, 0.029]], "relaxed_in": "r²SCAN", "starting_structure": "a guess, made by putting other elements into another crystal's structure, and relaxing or resizing it with learned potentials"}, "ground_state": {"method": "r²SCAN", "program": "our DFT code", "energy_above_hull_meV_per_atom": 2, "magnetic_order": "ferromagnetic"}, "notes_on_the_results": {"notes": ["Within 1.5 eV of the Fermi level the density of states, per eV and atom and averaged over about 0.1 eV, is highest (0.50) at the lower end of that range. Within 1.5 eV of the Fermi level it is lowest (0.13) at +0.85 eV."]}, "run_times": {"this_property": ["Our DFT code, r²SCAN single point with density of states (10 atoms, 400 k-points, 2,592-point k-mesh for the density of states, spin-polarised): 2.3 min on 16 vCPUs (AMD EPYC)."]}}